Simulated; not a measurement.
{"material": "amorphous Si₆₅Y₃₅ oxynitride with 37% N", "family": "silicate, aluminate and oxynitride glasses", "design": {"Al": 0, "Mg": 0, "Sr": 0, "La": 0, "Y": 35, "Sc": 0, "Ta": 0, "Ti": 0, "nitrogen": 37}, "nominal_atomic_percent": {"Si": 25.59, "Y": 13.78, "O": 38.2, "N": 22.43}, "method": "One small cell of this glass, which a learned potential quenched from the melt. r²SCAN in the DFT code relaxed the atoms without spin, in a cell whose volume the potential had set, and HSE06 was run on the result. A gap lies between a cell's highest filled and lowest empty levels at Γ, so tail and defect states count. The formation energy is from the elements' crystals and O₂ and N₂ molecules, with no correction. The quench is many orders of magnitude faster than any real melt's, and the glass has no hydrogen or pores, so a deposited film may be denser or lighter. This composition may crystallise, unmix or lose nitrogen when it is really melted.", "check_against_measurements": "None of these values has been checked against measurements.", "atoms_in_the_cell": {"N": 17, "O": 29, "Si": 19, "Y": 11}, "shows_crystalline_order": false, "formation_energy_ev_per_atom": -2.513, "r2scan_gap_ev": 3.475, "hse06_gap_ev": 4.406, "relaxation": {"converged": true, "steps": 8, "energy_change_ev": -0.147, "largest_force_left_ev_per_angstrom": 0.043}, "structure_from_the_learned_potential": {"cubic_cell_side_angstrom": 9.951, "positions_angstrom": {"N": [[4.064, 0.065, 4.311], [4.307, 1.971, 6.549], [8.568, 6.779, 9.493], [2.787, 7.664, 3.815], [7.334, 5.961, 1.953], [2.504, 3.131, 8.543], [0.536, 6.774, 4.986], [9.441, 5.474, 7.231], [5.231, 2.741, 9.18], [6.12, 9.905, 7.211], [1.742, 0.61, 5.747], [0.632, 8.712, 9.546], [5.62, 7.819, 4.423], [2.433, 7.337, 0.999], [3.818, 8.167, 6.53], [4.37, 5.918, 2.425], [9.593, 7.52, 2.079]], "O": [[5.119, 5.373, 0.103], [5.046, 7.999, 8.811], [7.221, 8.673, 1.336], [0.192, 4.221, 9.379], [8.002, 6.503, 5.063], [2.857, 5.294, 5.231], [7.605, 1.875, 9.851], [5.883, 3.768, 1.986], [6.386, 7.143, 6.905], [8.133, 9.414, 9.041], [6.952, 2.491, 7.179], [3.15, 2.353, 4.015], [8.447, 3.342, 3.836], [3.634, 0.567, 9.027], [0.178, 1.85, 7.859], [0.863, 1.912, 0.532], [1.503, 5.275, 2.932], [0.885, 3.237, 5.758], [2.942, 5.992, 8.415], [9.321, 8.116, 7.029], [4.421, 8.826, 1.864], [5.67, 5.155, 5.495], [9.198, 1.144, 5.36], [1.209, 9.591, 2.166], [7.461, 4.39, 8.844], [8.283, 0.743, 3.003], [6.622, 1.5, 4.834], [5.327, 1.233, 1.562], [3.511, 3.059, 1.394]], "Si": [[3.617, 7.455, 2.242], [5.064, 2.749, 0.981], [8.889, 5.234, 8.778], [0.56, 1.747, 6.222], [9.283, 6.706, 6.16], [4.032, 8.39, 4.856], [5.353, 8.455, 7.215], [3.81, 2.042, 8.287], [0.962, 8.162, 1.211], [1.935, 6.204, 4.221], [3.262, 1.242, 5.262], [6.362, 6.617, 5.304], [9.163, 8.239, 8.698], [0.948, 2.68, 9.081], [5.789, 5.435, 1.595], [6.933, 2.833, 8.761], [8.183, 1.831, 4.241], [8.117, 7.261, 1.216], [5.994, 1.396, 6.41]], "Y": [[9.147, 5.333, 3.309], [3.075, 0.937, 2.188], [5.068, 5.627, 7.977], [2.728, 5.073, 0.62], [6.027, 9.837, 9.663], [4.316, 4.2, 3.991], [9.142, 0.552, 0.835], [0.603, 9.078, 4.308], [1.637, 4.773, 7.009], [2.776, 8.318, 8.68], [6.149, 9.635, 3.156]]}}, "structure_relaxed_by_dft": {"cubic_cell_side_angstrom": 9.951, "positions_angstrom": {"N": [[4.028, 0.04, 4.326], [4.306, 1.983, 6.554], [8.563, 6.801, 9.478], [2.782, 7.637, 3.805], [7.319, 5.951, 1.921], [2.496, 3.142, 8.529], [0.598, 6.744, 5.057], [9.393, 5.436, 7.212], [5.246, 2.676, 9.199], [6.103, 9.935, 7.226], [1.742, 0.629, 5.769], [0.616, 8.735, 9.576], [5.631, 7.829, 4.423], [2.426, 7.308, 0.993], [3.839, 8.116, 6.528], [4.374, 5.891, 2.418], [9.58, 7.496, 2.076]], "O": [[5.095, 5.356, 0.068], [5.048, 8.012, 8.794], [7.217, 8.671, 1.323], [0.231, 4.264, 9.36], [8.028, 6.586, 5.051], [2.902, 5.257, 5.181], [7.62, 1.88, 9.871], [5.88, 3.752, 1.947], [6.405, 7.183, 6.908], [8.143, 9.457, 9.032], [6.971, 2.513, 7.192], [3.19, 2.36, 4.037], [8.42, 3.339, 3.851], [3.603, 0.56, 8.991], [0.169, 1.889, 7.852], [0.825, 1.926, 0.519], [1.444, 5.271, 2.928], [0.91, 3.231, 5.717], [2.898, 6.017, 8.41], [9.34, 8.115, 7.044], [4.399, 8.815, 1.869], [5.725, 5.187, 5.505], [9.189, 1.158, 5.376], [1.23, 9.561, 2.188], [7.48, 4.377, 8.901], [8.257, 0.734, 3.03], [6.597, 1.51, 4.846], [5.318, 1.215, 1.574], [3.499, 3.022, 1.371]], "Si": [[3.605, 7.43, 2.234], [5.047, 2.717, 0.985], [8.883, 5.245, 8.781], [0.547, 1.773, 6.22], [9.292, 6.704, 6.18], [4.035, 8.357, 4.858], [5.354, 8.481, 7.204], [3.799, 2.045, 8.288], [0.959, 8.139, 1.217], [1.951, 6.159, 4.204], [3.268, 1.246, 5.275], [6.392, 6.655, 5.321], [9.158, 8.268, 8.706], [0.941, 2.696, 9.072], [5.782, 5.402, 1.558], [6.94, 2.836, 8.78], [8.169, 1.828, 4.256], [8.11, 7.256, 1.208], [5.997, 1.426, 6.431]], "Y": [[9.13, 5.347, 3.315], [3.095, 0.916, 2.228], [5.014, 5.725, 7.957], [2.722, 5.052, 0.582], [6.023, 9.848, 9.647], [4.404, 4.168, 4.031], [9.14, 0.553, 0.844], [0.709, 9.042, 4.335], [1.607, 4.783, 6.962], [2.74, 8.348, 8.648], [6.156, 9.617, 3.156]]}}, "run_times": ["a learned potential's quench at 7 K/ps in LAMMPS, 4 melts to a run, 4 runs (399 to 401 atoms): 3,847 to 5,896 s each on 4 vCPUs (AMD EPYC, Intel Xeon).", "a learned potential's quench of 6 small cells in LAMMPS (76 atoms): 307 s on 4 vCPUs (Intel Xeon).", "r²SCAN relaxation, 6 runs (76 to 81 atoms): 19 to 51 s each on 16 vCPUs (AMD EPYC, Intel Xeon).", "r²SCAN single point, 6 runs (76 to 81 atoms): 5 to 9 s each on 16 vCPUs (AMD EPYC, Intel Xeon).", "HSE06 single point, 6 runs (76 to 81 atoms): 11 to 21 s each on 16 vCPUs (AMD EPYC)."]}